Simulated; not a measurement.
{"series": "O replaced by 2 X (3.7 per nm², or 2 for each (1×1) cell of the unreconstructed face), on bare monoclinic WO₃(001)", "what_changes": "the halogen X", "about": "These values are gathered from the members' own records, and the series may have further members that aren't given here. A pair of members is compared in the methods that have both. The methods disagree on it if two put it in opposite orders, each by more than any stated margin, and it's otherwise too close to tell if one is within that margin. Signs are counted likewise. A percentage is null where the mean size is within the margin. Agreement between methods doesn't show that they're right.", "quantities": [{"quantity": "the mean energy of O(surface) + 2 HX(g) → 2 X(surface) + H₂O(g), in eV", "methods_and_checks": ["r²SCAN+rVV10, on the lowest structures that a search on learned potentials and DFT's relaxations found. A mean or a change counts from the starting surface. RPBE, rev-vdW-DF2 and HSE06 are single points on the r²SCAN+rVV10 structures and lattice, and of those only rev-vdW-DF2 has dispersion. The cell keeps the untreated lattice, so a modified layer can be strained. Energies have no zero-point, thermal or spin–orbit terms, and none is a barrier. These values haven't been checked against measurements."], "members": [{"member": "F", "note": "Back bonds broken in the cell, besides those of the atoms that were exchanged: 1. Added atoms that lie beneath a neighbour: 1. A structure with no broken back bond, and no added atom beneath a neighbour, is within 0.01 eV for each added atom, which is too near to rank.", "r²SCAN+rVV10": -1.02, "RPBE": -0.16, "rev-vdW-DF2": -0.75, "HSE06": -0.55}, {"member": "Cl", "note": "The added atoms lie on the surface, and break none of its back bonds.", "r²SCAN+rVV10": -0.74, "RPBE": 0.32, "rev-vdW-DF2": -0.6, "HSE06": -0.21}, {"member": "Br", "note": "The added atoms lie on the surface, and break none of its back bonds.", "r²SCAN+rVV10": -0.89, "RPBE": 0.28, "rev-vdW-DF2": -0.76, "HSE06": -0.28}], "agreement": {"margin": 0.03, "all methods": {"on_each_member's_sign": {"agree": 1, "disagree": 2}, "on_each_pair's_order": {"agree": 2, "disagree": 0, "too_close_to_tell": 1}}, "RPBE against r²SCAN+rVV10": {"on_each_member's_sign": {"agree": 1, "disagree": 2}, "on_each_pair's_order": {"agree": 3, "disagree": 0}, "mean_difference": 1.03, "mean_absolute_difference_as_percent_of_the_mean_size": 116.6, "mean_absolute_difference_in_changes_between_members_as_percent_of_their_mean_size": 110.7}, "rev-vdW-DF2 against r²SCAN+rVV10": {"on_each_member's_sign": {"agree": 3, "disagree": 0}, "on_each_pair's_order": {"agree": 2, "disagree": 0, "too_close_to_tell": 1}, "mean_difference": 0.18, "mean_absolute_difference_as_percent_of_the_mean_size": 20.4, "mean_absolute_difference_in_changes_between_members_as_percent_of_their_mean_size": 50.0}, "HSE06 against r²SCAN+rVV10": {"on_each_member's_sign": {"agree": 3, "disagree": 0}, "on_each_pair's_order": {"agree": 3, "disagree": 0}, "mean_difference": 0.537, "mean_absolute_difference_as_percent_of_the_mean_size": 60.8, "mean_absolute_difference_in_changes_between_members_as_percent_of_their_mean_size": 50.0}}}, {"quantity": "the rise of the vacuum level over the slab's inside, in eV", "methods_and_checks": [{"for": ["F"], "about": "r²SCAN+rVV10, on the lowest structures that a search on learned potentials and DFT's relaxations found. A mean or a change counts from the starting surface. RPBE, rev-vdW-DF2 and HSE06 are single points on the r²SCAN+rVV10 structures and lattice, and of those only rev-vdW-DF2 has dispersion. The cell keeps the untreated lattice, so a modified layer can be strained. Energies have no zero-point, thermal or spin–orbit terms, and none is a barrier. These values haven't been checked against measurements. A rebuilt layer's shift of levels depends on the structure that its search ended in, which all the methods share. In 76 such layers a second search moved it by a mean 22% (0.24 eV) in r²SCAN+rVV10, and by up to 2 eV, with a change of sign. It moved 78 plain overlayers' shifts by a mean 4%, and seven of those by 0.05 to 0.5 eV."}, {"for": ["Cl", "Br"], "about": "r²SCAN+rVV10, on the lowest structures that a search on learned potentials and DFT's relaxations found. A mean or a change counts from the starting surface. RPBE, rev-vdW-DF2 and HSE06 are single points on the r²SCAN+rVV10 structures and lattice, and of those only rev-vdW-DF2 has dispersion. The cell keeps the untreated lattice, so a modified layer can be strained. Energies have no zero-point, thermal or spin–orbit terms, and none is a barrier. These values haven't been checked against measurements."}], "members": [{"member": "F", "r²SCAN+rVV10": 1.12, "RPBE": 1.07, "rev-vdW-DF2": 1.05, "HSE06": 1.23}, {"member": "Cl", "r²SCAN+rVV10": 0.4, "RPBE": 0.41, "rev-vdW-DF2": 0.29, "HSE06": 0.43}, {"member": "Br", "r²SCAN+rVV10": 0.04, "RPBE": 0.0, "rev-vdW-DF2": -0.13, "HSE06": 0.09}], "agreement": {"margin": 0.03, "all methods": {"on_each_member's_sign": {"agree": 2, "disagree": 1}, "on_each_pair's_order": {"agree": 3, "disagree": 0}}, "RPBE against r²SCAN+rVV10": {"on_each_member's_sign": {"agree": 2, "disagree": 0, "too_close_to_tell": 1}, "on_each_pair's_order": {"agree": 3, "disagree": 0}, "mean_difference": -0.0267, "mean_absolute_difference_as_percent_of_the_mean_size": 6.4, "mean_absolute_difference_in_changes_between_members_as_percent_of_their_mean_size": 5.6}, "rev-vdW-DF2 against r²SCAN+rVV10": {"on_each_member's_sign": {"agree": 2, "disagree": 1}, "on_each_pair's_order": {"agree": 3, "disagree": 0}, "mean_difference": -0.117, "mean_absolute_difference_as_percent_of_the_mean_size": 22.4, "mean_absolute_difference_in_changes_between_members_as_percent_of_their_mean_size": 9.3}, "HSE06 against r²SCAN+rVV10": {"on_each_member's_sign": {"agree": 3, "disagree": 0}, "on_each_pair's_order": {"agree": 3, "disagree": 0}, "mean_difference": 0.0633, "mean_absolute_difference_as_percent_of_the_mean_size": 12.2, "mean_absolute_difference_in_changes_between_members_as_percent_of_their_mean_size": 7.4}}}, {"quantity": "the energy to take off WO₂X₂(g), in eV", "methods_and_checks": ["r²SCAN+rVV10. Each value is one local removal from the lowest structure that a search found, with ligands from within 5 Å. What stays behind was only relaxed, so a value is an upper bound, and can jump by several eV between members with the atom that was within reach and how well its hole heals. All the methods share those structures, so their agreement doesn't make such a jump a trend in etching. None has been checked against a measurement. RPBE, rev-vdW-DF2 and HSE06 are single points on the r²SCAN+rVV10 structures and lattice, and of those only rev-vdW-DF2 has dispersion. The cell keeps the untreated lattice, so a modified layer can be strained. Energies have no zero-point, thermal or spin–orbit terms, and none is a barrier."], "members": [{"member": "F", "note": "Bonds cut: 5 W–O and 1 W–F. It had 3 of its 4 ligands, and took 1 from other atoms.", "r²SCAN+rVV10": 4.35, "RPBE": 0.96, "rev-vdW-DF2": 3.51, "HSE06": 2.87}, {"member": "Cl", "note": "Bonds cut: 5 W–O and 1 W–Cl. It had 3 of its 4 ligands, and took 1 from other atoms.", "r²SCAN+rVV10": 3.94, "RPBE": 0.55, "rev-vdW-DF2": 3.37, "HSE06": 2.42}, {"member": "Br", "note": "Bonds cut: 5 W–O and 1 W–Br. It had 3 of its 4 ligands, and took 1 from other atoms.", "r²SCAN+rVV10": 4.05, "RPBE": 0.54, "rev-vdW-DF2": 3.54, "HSE06": 2.41}], "agreement": {"margin": 0.03, "all methods": {"on_each_member's_sign": {"agree": 3, "disagree": 0}, "on_each_pair's_order": {"agree": 1, "disagree": 0, "too_close_to_tell": 2}}, "RPBE against r²SCAN+rVV10": {"on_each_member's_sign": {"agree": 3, "disagree": 0}, "on_each_pair's_order": {"agree": 2, "disagree": 0, "too_close_to_tell": 1}, "mean_difference": -3.43, "mean_absolute_difference_as_percent_of_the_mean_size": 83.4, "mean_absolute_difference_in_changes_between_members_as_percent_of_their_mean_size": 29.3}, "rev-vdW-DF2 against r²SCAN+rVV10": {"on_each_member's_sign": {"agree": 3, "disagree": 0}, "on_each_pair's_order": {"agree": 2, "disagree": 0, "too_close_to_tell": 1}, "mean_difference": -0.64, "mean_absolute_difference_as_percent_of_the_mean_size": 15.6, "mean_absolute_difference_in_changes_between_members_as_percent_of_their_mean_size": 80.5}, "HSE06 against r²SCAN+rVV10": {"on_each_member's_sign": {"agree": 3, "disagree": 0}, "on_each_pair's_order": {"agree": 2, "disagree": 0, "too_close_to_tell": 1}, "mean_difference": -1.55, "mean_absolute_difference_as_percent_of_the_mean_size": 37.6, "mean_absolute_difference_in_changes_between_members_as_percent_of_their_mean_size": 39.0}}}]}